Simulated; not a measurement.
{"material": "Pnma GdGaO₃(110) on P4₂/mnm TiO₂(101)", "family": "junctions of semiconductors and insulators", "design": {"substrate": "TiO2", "film": "GdGaO3", "fit": 1}, "method": "One abrupt interface between two stoichiometric slabs in vacuum, at 0 K, with the film strained to the substrate. Indices are on the axes of each space group's standard setting. Each crystal was relaxed beforehand in r²SCAN+rVV10 in VASP. The learned potential PET-MAD ranked its faces and endings, and with D3 chose the arrangement, and but for magnetic metals and some other magnets set the film's thinning and inner displacements and each slab's far face, which DFT holds as they are. r²SCAN+rVV10 in our DFT code (PAW, 480 eV, dipole correction) relaxed up to 6 Å on each side of the interface, and the same atoms of each slab alone, for up to three pairs of endings. The values are those of the pair with the highest work of separation less the cost of its two cuts, which is the potential's less what the bare slabs gain in DFT. Band edges are those of the unstrained bulk crystals in HSE06, plus any spin–orbit shift from r²SCAN in VASP, lined up by the atoms' potentials in each slab's middle, and followed to the interface along any field there.", "check_against_measurements": {"summary": "The valence offsets were compared with published measurements on 103 pairs, whatever face was measured, and the conduction offsets on 40, many of them derived from measured gaps. They were 0.91 and 0.93 eV off (root mean square). Half of the valence offsets were within 0.38 eV, but 19 missed by over 1 eV, and the worst by 3.9 eV. Sorted afterwards, those with a face that is said to be made neutral by a partly filled plane, or with a warning of a field, did no better than predicting no change, and those with a gap of over 6 eV were about 1.2 eV off. The work and the dipole are unchecked. About a fifth of the library was added after this comparison: most of its magnets, ordered alloys and semimetals, every crystal of over 24 atoms, and those with Pr, Nd or a noble gas.", "properties": {"valence offset": {"bar": "missed, with a mean error in a change of 0.92 eV, against a bar of 0.35 and 1.76 for predicting no change", "least_change_taken_as_resolved": "0.95 eV"}, "conduction offset": {"bar": "missed, with a mean error in a change of 0.70 eV, against a bar of 0.35 and 1.42 for predicting no change", "least_change_taken_as_resolved": "0.95 eV"}}}, "known_limit": "Where our DFT code holds a lanthanide's 4f shell in the core, it uses pslibrary's PAW files with an added f projector. That projector was set by agreement with VASP, so a repeat in VASP isn't wholly independent.", "warnings": ["The 4f electrons of Gd are held in the core, as for a trivalent atom, by pslibrary's PAW files with an added f projector that was set by agreement with VASP.", "Nothing tests how far the two crystals would react in time, or whether this interface could be grown. Other faces, endings or oxygen contents can give very different values."], "caution": "Some of these results are doubtful; see the notes after them.", "substrate": {"formula": "TiO2", "space_group": "P4_2/mnm", "lattice_lengths_A": [4.587, 4.587, 2.957], "face": "(101)", "cells_in_the_ending": 1, "outer_planes_before_relaxing": "O₂, Ti₂ at 0.8 Å, O₂ at 1.5 Å, O₂ at 2.5 Å", "on_the_relaxed_bare_face": "each element's outermost atom lies at a depth of 0.0 Å for O and 0.8 Å for Ti", "hse06_gap_eV": 3.37, "r2scan_rvv10_gap_without_spin_orbit_coupling_eV": 2.21, "spin_orbit_coupling_included": false, "bare_ionisation_energy_eV": 7.54, "bare_electron_affinity_eV": 4.16}, "film": {"formula": "GdGaO3", "space_group": "Pnma", "lattice_lengths_A": [5.528, 7.578, 5.285], "face": "(110)", "cells_in_the_ending": 1, "outer_planes_before_relaxing": "O₂, GdO at 0.5 Å, Ga₂ at 1.3 Å, GdO at 2.0 Å (the cut goes through a plane of GdO₄, and leaves it partly filled, with O₂)", "on_the_relaxed_bare_face": "each element's outermost atom lies at a depth of 0.0 Å for O, 0.4 Å for Gd and 1.1 Å for Ga", "note": "The lattice lengths are the unstrained crystal's, and the bare levels the strained film's.", "hse06_gap_eV": 5.82, "r2scan_rvv10_gap_without_spin_orbit_coupling_eV": 4.77, "spin_orbit_coupling_included": true, "bare_ionisation_energy_eV": 7.94, "bare_electron_affinity_eV": 2.11}, "fit": "1 cell of GdGaO₃(110) on 2 of TiO₂(101), with [001] along [10-1], in 50.1 Å² and 186 atoms; the film is strained by +3.3% and −2.2% in the plane and −0.3% along its normal", "values": {"valence_offset_eV": -1.52, "conduction_offset_eV": 0.93, "work_of_separation_J_per_m2": 1.88, "shortest_distance_across_A": 1.92, "interface_dipole_eV": -1.12, "alignment": "straddling (type I), with the lower conduction edge in TiO₂ and the higher valence edge in TiO₂"}, "standard_errors": {"work_of_separation_J_per_m2": 0.02, "valence_offset_eV": 0.25, "conduction_offset_eV": 0.25, "interface_dipole_eV": 0.13, "shortest_distance_across_A": 0.05}, "definitions": {"valence_offset_eV": "The film's valence edge less the substrate's.", "conduction_offset_eV": "The film's conduction edge less the substrate's.", "work_of_separation_J_per_m2": "The energy to part the interface into two relaxed slabs, with the film still strained.", "shortest_distance_across_A": "The shortest distance between an atom of the substrate and one of the film.", "interface_dipole_eV": "How far joining raises the film's levels against the substrate's, from where a common vacuum level puts them.", "standard_errors": "Rough allowances for tied endings, a field in a slab, charge in r²SCAN's bands or a semimetal's gap on the k-mesh. They aren't statistical, and leave out the method's own error."}, "search": ["the learned potential PET-MAD, with D3's dispersion, relaxed 32 placings of 2 pairs of endings, and has a work of separation of 1.90 J/m² for this one", "TiO₂ ends, before relaxing and in one cell of its face, in O₂, Ti₂ at 0.8 Å, O₂ at 1.5 Å, O₂ at 2.5 Å", "GdGaO₃ ends, before relaxing and in one cell of its face, in O₂, GdO at 0.5 Å, Ga₂ at 1.3 Å, GdO at 2.0 Å (the cut goes through a plane of GdO₄, and leaves it partly filled, with O₂)", "the potential has no spin, and was given Y in place of Gd"], "other_endings": ["in the same DFT with GdGaO₃ ending in GdO, O at 0.4 Å, O at 0.7 Å, Ga₂ at 1.4 Å (the cut goes through a plane of Gd₂O₄, and leaves it partly filled, with GdO₂), which ranks 0.00 J/m² behind: valence offset −1.01 eV, conduction offset +1.44 eV, dipole −1.38 eV and work of separation 1.92 J/m², with a bare ionisation energy of 7.17 eV for GdGaO₃ and O–Ti nearest across (its joined cell's furthest atom, of O, moved 1.89 Å; less sure, for a rearranged joined cell and the start of a reaction or of mixing)", "another pair of endings ties with the first, in this ranking or in the potential's alone, so its values could have come first"], "bonding": "shortest distance across 1.92 Å (O–Ti, the film's atom first); contacts within 1.17 times their covalent radii and 0.7 Å of both atoms' shortest: O–Ti 6.0 per nm² at 1.92–2.10 Å, Gd–O 6.0 per nm² at 2.16–2.45 Å", "structure": {"cell_A": [[0.0, 5.458, 0.0], [-9.175, 0.0, 0.0], [0.0, 0.0, 53.76]], "symbols": "O O Ti Ti O O O O Ti Ti O O O O Ti Ti O O O O Ti Ti O O O O Ti Ti O O O O Ti Ti O O O O Ti Ti O O O O Ti Ti O O O O Ti Ti O O O O Ti Ti O O O O Ti Ti O O O O Ti Ti O O O O Ti Ti O O O O Ti Ti O O O O Ti Ti O O O O Ti Ti O O O O Gd O Ga Ga O Gd O O O O Gd O Ga Ga O Gd O O O O Gd O Ga Ga O Gd O O O O Gd O Ga Ga O Gd O O O O Gd O Ga Ga O Gd O O O O Gd O Ga Ga O Gd O O O O Gd O Ga Ga O Gd O O O O Gd O Ga Ga O Gd O O O O Gd O Ga Ga O Gd O O", "substrate_atoms": 96, "positions_from_the_learned_potential_A": [[-3.26, 4.52, 6.98], [-3.63, 1.8, 6.98], [-4.36, 0.34, 7.79], [-2.52, 3.07, 7.79], [-1.39, 1.43, 8.43], [-0.9, 4.16, 8.43], [-3.22, 2.94, 9.46], [-3.66, 0.21, 9.46], [-4.69, 4.09, 10.14], [-2.19, 1.36, 10.14], [-1.38, 5.3, 10.93], [-0.91, 2.57, 10.93], [-3.18, 1.35, 11.9], [-3.7, 4.08, 11.9], [-4.59, 2.55, 12.66], [-2.29, 5.28, 12.66], [-1.4, 3.73, 13.42], [-0.9, 1.0, 13.42], [-3.19, 5.24, 14.39], [-3.69, 2.51, 14.39], [-4.59, 0.95, 15.15], [-2.29, 3.68, 15.15], [-1.4, 2.12, 15.91], [-0.9, 4.85, 15.91], [-3.19, 3.63, 16.88], [-3.69, 0.91, 16.88], [-4.59, 4.81, 17.64], [-2.29, 2.08, 17.64], [-1.4, 0.52, 18.39], [-0.9, 3.25, 18.39], [-3.19, 2.03, 19.37], [-3.69, 4.76, 19.37], [-4.59, 3.2, 20.12], [-2.29, 0.48, 20.12], [-1.4, 4.4, 20.85], [-0.88, 1.66, 20.87], [-3.2, 0.45, 21.85], [-3.73, 3.18, 21.86], [-4.53, 1.57, 22.61], [-2.4, 4.36, 22.71], [-1.46, 2.75, 23.26], [-0.87, 0.04, 23.34], [-3.24, 4.34, 24.36], [-3.75, 1.54, 24.31], [-4.87, 5.37, 25.18], [-2.25, 2.46, 25.01], [-1.52, 1.0, 25.73], [-0.79, 3.79, 25.61], [-7.84, 4.52, 6.98], [-8.21, 1.8, 6.98], [-8.95, 0.34, 7.79], [-7.11, 3.07, 7.79], [-5.98, 1.43, 8.43], [-5.49, 4.16, 8.43], [-7.81, 2.94, 9.46], [-8.25, 0.21, 9.46], [-0.11, 4.09, 10.14], [-6.77, 1.36, 10.14], [-5.97, 5.3, 10.93], [-5.5, 2.57, 10.93], [-7.77, 1.35, 11.9], [-8.28, 4.08, 11.9], [0.0, 2.55, 12.66], [-6.88, 5.28, 12.66], [-5.98, 3.73, 13.42], [-5.49, 1.0, 13.42], [-7.78, 5.24, 14.39], [-8.28, 2.51, 14.39], [0.0, 0.95, 15.15], [-6.88, 3.68, 15.15], [-5.98, 2.12, 15.91], [-5.49, 4.85, 15.91], [-7.78, 3.63, 16.88], [-8.28, 0.91, 16.88], [0.0, 4.81, 17.64], [-6.88, 2.08, 17.64], [-5.98, 0.52, 18.39], [-5.49, 3.25, 18.39], [-7.78, 2.03, 19.37], [-8.28, 4.76, 19.37], [0.0, 3.2, 20.12], [-6.88, 0.48, 20.12], [-5.99, 4.39, 20.88], [-5.5, 1.66, 20.88], [-7.78, 0.44, 21.86], [-8.27, 3.16, 21.87], [-0.03, 1.66, 22.6], [-6.91, 4.4, 22.57], [-5.96, 2.79, 23.38], [-5.52, 0.04, 23.36], [-7.72, 4.35, 24.34], [-8.32, 1.64, 24.38], [-9.13, 5.37, 24.99], [-6.77, 2.65, 24.97], [-6.03, 1.24, 25.79], [-5.8, 4.02, 26.09], [-0.88, 1.37, 46.78], [-8.51, 3.9, 46.37], [-1.28, 4.84, 46.26], [-3.32, 3.6, 46.22], [-4.3, 4.78, 45.27], [-9.02, 2.25, 45.62], [-5.55, 0.64, 45.08], [-7.34, 4.66, 44.66], [-2.73, 0.07, 44.56], [-1.1, 3.09, 44.36], [-0.09, 0.27, 44.32], [-7.6, 2.41, 44.32], [-3.11, 2.23, 44.33], [-5.1, 3.55, 44.01], [-6.01, 1.84, 43.39], [-1.42, 4.75, 43.27], [-6.94, 0.25, 42.66], [-8.92, 1.85, 42.51], [-4.39, 1.33, 42.49], [-2.76, 3.61, 42.29], [-1.72, 0.84, 42.11], [-0.06, 4.06, 42.05], [-4.76, 4.57, 41.93], [-6.66, 2.98, 41.8], [-7.64, 4.65, 41.14], [-3.05, 1.92, 41.14], [-8.61, 0.84, 40.47], [-1.36, 4.71, 40.29], [-6.05, 5.21, 40.16], [-4.34, 3.02, 40.04], [-3.36, 0.26, 40.02], [-1.68, 2.5, 39.88], [-6.34, 2.0, 39.76], [-8.29, 3.55, 39.58], [-0.06, 1.92, 38.91], [-4.64, 4.65, 38.91], [-1.01, 0.28, 38.24], [-2.95, 1.85, 38.06], [-7.61, 1.34, 37.94], [-5.93, 3.58, 37.81], [-4.96, 0.82, 37.79], [-3.24, 4.08, 37.66], [-7.93, 4.58, 37.54], [-0.69, 3.0, 37.35], [-1.65, 4.65, 36.69], [-6.24, 1.92, 36.69], [-2.62, 0.84, 36.02], [-4.55, 4.71, 35.84], [-0.07, 5.21, 35.71], [-7.52, 3.02, 35.58], [-6.55, 0.26, 35.57], [-4.87, 2.5, 35.43], [-0.35, 2.0, 35.31], [-2.3, 3.55, 35.13], [-3.25, 1.92, 34.46], [-7.83, 4.65, 34.46], [-4.19, 0.28, 33.79], [-6.14, 1.85, 33.61], [-1.62, 1.34, 33.49], [-9.12, 3.58, 33.35], [-8.14, 0.82, 33.34], [-6.42, 4.08, 33.21], [-1.94, 4.58, 33.09], [-3.87, 3.0, 32.9], [-4.83, 4.67, 32.22], [-0.27, 1.92, 32.21], [-5.82, 0.86, 31.61], [-7.71, 4.7, 31.45], [-3.22, 5.28, 31.33], [-1.59, 3.03, 31.26], [-0.53, 0.25, 31.03], [-8.09, 2.47, 30.91], [-3.56, 2.02, 30.91], [-5.54, 3.6, 30.66], [-6.43, 1.95, 30.04], [-1.9, 4.59, 30.09], [-7.33, 0.18, 29.37], [-0.02, 1.66, 29.02], [-4.87, 1.32, 29.11], [-3.27, 3.62, 29.09], [-2.1, 0.89, 28.89], [-0.61, 3.83, 28.79], [-5.23, 4.53, 28.42], [-7.13, 2.96, 28.39], [-8.14, 4.44, 28.11], [-3.52, 1.76, 27.9], [-8.78, 0.28, 27.06], [-1.98, 4.73, 27.12], [-3.95, 0.19, 26.94], [-3.17, 2.94, 26.61]], "relaxed_positions_A": [[-3.26, 4.52, 6.98], [-3.63, 1.8, 6.98], [-4.36, 0.34, 7.79], [-2.52, 3.07, 7.79], [-1.39, 1.43, 8.43], [-0.9, 4.16, 8.43], [-3.22, 2.94, 9.46], [-3.66, 0.21, 9.46], [-4.69, 4.09, 10.14], [-2.19, 1.36, 10.14], [-1.38, 5.3, 10.93], [-0.91, 2.57, 10.93], [-3.18, 1.35, 11.9], [-3.7, 4.08, 11.9], [-4.59, 2.55, 12.66], [-2.29, 5.28, 12.66], [-1.4, 3.73, 13.42], [-0.9, 1.0, 13.42], [-3.19, 5.24, 14.39], [-3.69, 2.51, 14.39], [-4.59, 0.95, 15.15], [-2.29, 3.68, 15.15], [-1.4, 2.12, 15.91], [-0.9, 4.85, 15.91], [-3.19, 3.63, 16.88], [-3.69, 0.91, 16.88], [-4.59, 4.81, 17.64], [-2.29, 2.08, 17.64], [-1.4, 0.52, 18.39], [-0.9, 3.25, 18.39], [-3.19, 2.03, 19.37], [-3.69, 4.76, 19.37], [-4.59, 3.2, 20.12], [-2.29, 0.48, 20.12], [-1.4, 4.39, 20.87], [-0.88, 1.65, 20.87], [-3.2, 0.44, 21.85], [-3.73, 3.18, 21.86], [-4.54, 1.57, 22.6], [-2.37, 4.35, 22.7], [-1.47, 2.74, 23.25], [-0.87, 0.03, 23.34], [-3.24, 4.34, 24.37], [-3.75, 1.53, 24.31], [-4.84, 5.34, 25.16], [-2.26, 2.45, 25.0], [-1.52, 0.99, 25.72], [-0.77, 3.77, 25.6], [-7.84, 4.52, 6.98], [-8.21, 1.8, 6.98], [-8.95, 0.34, 7.79], [-7.11, 3.07, 7.79], [-5.98, 1.43, 8.43], [-5.49, 4.16, 8.43], [-7.81, 2.94, 9.46], [-8.25, 0.21, 9.46], [-0.11, 4.09, 10.14], [-6.77, 1.36, 10.14], [-5.97, 5.3, 10.93], [-5.5, 2.57, 10.93], [-7.77, 1.35, 11.9], [-8.28, 4.08, 11.9], [0.0, 2.55, 12.66], [-6.88, 5.28, 12.66], [-5.98, 3.73, 13.42], [-5.49, 1.0, 13.42], [-7.78, 5.24, 14.39], [-8.28, 2.51, 14.39], [0.0, 0.95, 15.15], [-6.88, 3.68, 15.15], [-5.98, 2.12, 15.91], [-5.49, 4.85, 15.91], [-7.78, 3.63, 16.88], [-8.28, 0.91, 16.88], [0.0, 4.81, 17.64], [-6.88, 2.08, 17.64], [-5.98, 0.52, 18.39], [-5.49, 3.25, 18.39], [-7.78, 2.03, 19.37], [-8.28, 4.76, 19.37], [0.0, 3.2, 20.12], [-6.88, 0.48, 20.12], [-5.99, 4.39, 20.88], [-5.5, 1.66, 20.88], [-7.78, 0.44, 21.86], [-8.27, 3.16, 21.87], [-0.02, 1.63, 22.6], [-6.9, 4.38, 22.57], [-5.96, 2.79, 23.39], [-5.51, 0.04, 23.35], [-7.72, 4.37, 24.33], [-8.33, 1.65, 24.37], [-9.12, 5.37, 25.01], [-6.77, 2.64, 24.99], [-6.01, 1.24, 25.77], [-5.82, 4.02, 26.1], [-0.87, 1.36, 46.84], [-8.49, 3.89, 46.42], [-1.27, 4.83, 46.31], [-3.31, 3.59, 46.27], [-4.29, 4.77, 45.33], [-9.01, 2.24, 45.68], [-5.53, 0.63, 45.13], [-7.32, 4.65, 44.72], [-2.72, 0.06, 44.61], [-1.09, 3.08, 44.42], [-0.08, 0.26, 44.38], [-7.59, 2.4, 44.38], [-3.1, 2.22, 44.39], [-5.09, 3.54, 44.07], [-6.0, 1.83, 43.45], [-1.41, 4.74, 43.33], [-6.93, 0.24, 42.71], [-8.91, 1.84, 42.57], [-4.38, 1.32, 42.54], [-2.75, 3.6, 42.35], [-1.71, 0.83, 42.17], [-0.04, 4.05, 42.1], [-4.75, 4.56, 41.99], [-6.65, 2.97, 41.86], [-7.63, 4.64, 41.19], [-3.04, 1.91, 41.19], [-8.6, 0.83, 40.53], [-1.35, 4.7, 40.34], [-6.04, 5.2, 40.22], [-4.32, 3.01, 40.09], [-3.35, 0.25, 40.08], [-1.67, 2.49, 39.94], [-6.33, 1.99, 39.82], [-8.27, 3.54, 39.64], [-0.05, 1.91, 38.97], [-4.63, 4.64, 38.97], [-0.99, 0.27, 38.3], [-2.94, 1.84, 38.11], [-7.6, 1.33, 38.0], [-5.92, 3.57, 37.86], [-4.94, 0.81, 37.84], [-3.22, 4.07, 37.72], [-7.92, 4.57, 37.59], [-0.67, 2.99, 37.41], [-1.64, 4.64, 36.74], [-6.23, 1.91, 36.74], [-2.61, 0.83, 36.08], [-4.54, 4.7, 35.89], [-0.05, 5.2, 35.77], [-7.51, 3.01, 35.64], [-6.54, 0.25, 35.62], [-4.86, 2.49, 35.49], [-0.34, 1.99, 35.37], [-2.28, 3.54, 35.19], [-3.23, 1.91, 34.52], [-7.82, 4.64, 34.52], [-4.18, 0.27, 33.85], [-6.13, 1.84, 33.66], [-1.61, 1.33, 33.55], [-9.1, 3.57, 33.41], [-8.13, 0.81, 33.39], [-6.41, 4.07, 33.27], [-1.93, 4.57, 33.14], [-3.86, 2.99, 32.96], [-4.83, 4.64, 32.26], [-0.26, 1.9, 32.26], [-5.79, 0.82, 31.63], [-7.71, 4.68, 31.47], [-3.22, 5.24, 31.36], [-1.54, 3.03, 31.28], [-0.55, 0.27, 31.08], [-8.05, 2.43, 30.98], [-3.54, 2.0, 30.93], [-5.53, 3.57, 30.71], [-6.41, 1.92, 30.08], [-1.89, 4.58, 30.13], [-7.32, 0.19, 29.39], [-0.03, 1.68, 29.08], [-4.88, 1.33, 29.12], [-3.24, 3.6, 29.11], [-2.14, 0.9, 28.94], [-0.57, 3.88, 28.85], [-5.21, 4.5, 28.43], [-7.13, 2.96, 28.43], [-8.12, 4.46, 28.12], [-3.52, 1.75, 27.9], [-8.77, 0.28, 27.05], [-1.96, 4.72, 27.14], [-3.95, 0.19, 26.93], [-3.19, 2.93, 26.61]], "largest_force_eV_per_A": 0.063}, "notes_on_the_results": {"warnings": ["GdGaO₃'s bare levels, and so the dipole, are those of its partly filled plane, and may be far from a real surface's. So may the line-up, where the crystals hardly bond.", "The joined cell has rearranged, moving an atom of O in GdGaO₃ by 1.2 Å, and another search could end elsewhere."]}, "run_times": ["structure search with the learned potential PET-MAD and D3 (186 atoms): 766 s on 16 vCPUs (Intel Xeon).", "r²SCAN+rVV10 potentials and edges of a bulk crystal in our DFT code (6 atoms): 4 s on 16 vCPUs (AMD EPYC).", "HSE06 band edges of a bulk crystal in our DFT code (6 atoms): 6 s on 16 vCPUs (AMD EPYC).", "r²SCAN+rVV10 potentials and edges of a bulk crystal in our DFT code (20 atoms): 6 s on 16 vCPUs (AMD EPYC).", "HSE06 band edges of a bulk crystal in our DFT code (20 atoms): 21 s on 60 vCPUs (AMD EPYC).", "r²SCAN+rVV10 relaxation of a slab in our DFT code, 6 runs (90 to 186 atoms): 260 to 4,057 s each on 16 vCPUs (AMD EPYC, Intel Xeon).", "r²SCAN+rVV10 single point of a slab in our DFT code, 4 runs (90 to 186 atoms): 78 to 785 s each on 16 vCPUs (AMD EPYC, Intel Xeon).", "r²SCAN+rVV10 relaxation of a slab in our DFT code (96 atoms): 55 s on 16 vCPUs (AMD EPYC).", "r²SCAN+rVV10 single point of a slab in our DFT code (96 atoms): 36 s on 16 vCPUs (Intel Xeon)."]}